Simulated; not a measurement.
{"formula": "Sc6NbTe2", "space_group": "P-62m", "property": "plasma frequency and Fermi velocity", "method": {"name": "r²SCAN", "program": "The DFT code and BoltzTraP2 26.3.1", "known_error": "In our tests on 28 metals, its plasma frequencies missed the measured ones by 13% in the median and were mostly too high, most of all in the magnets Fe and FeSn, at 1.7 and 2.6 times the measured."}, "notes": ["BoltzTraP2 interpolated the bands from 228 irreducible k-points. The sums over the Fermi surface are at 300 K, without spin–orbit coupling. The plasma frequency is Drude's, unscreened. All electrons are taken to have one mean free path λ, which isn't calculated. Correlations that make electrons heavier are left out."], "values": {"plasma_frequency_eV": 1.86, "rms_fermi_velocity_1e5_m_per_s": 1.85, "resistivity_times_mean_free_path_1e-16_ohm_m2": 28.8, "lowest_plasma_frequency_eV": 1.68, "highest_plasma_frequency_eV": 2.17, "resistivity_times_mean_free_path_along_best_axis_1e-16_ohm_m2": 20.9, "resistivity_times_mean_free_path_along_worst_axis_1e-16_ohm_m2": 35.5}, "structure": {"cell": {"a": 7.688, "c": 4.106}, "sites": [["Sc", "3f", 0.395, 0, 0], ["Sc", "3g", 0.7622, 0, 0.5], ["Nb", "1a", 0, 0, 0], ["Te", "2d", "1/3", "2/3", 0.5]], "relaxed_in": "r²SCAN", "starting_structure": "a guess, made by putting other elements into another crystal's structure, and relaxing or resizing it with learned potentials"}, "ground_state": {"method": "r²SCAN", "program": "dft", "energy_above_hull_meV_per_atom": 16, "magnetic_order": "none"}, "notes_on_the_results": {"notes": ["The plasma frequency is 1.68 eV in the ab plane and 2.17 along c, with a root mean square of 1.86. On their own k-mesh, these sums have 0.90 states per eV and atom at the Fermi level.", "The resistivity times λ is 35.5 × 10⁻¹⁶ Ω m² in the ab plane and 20.9 along c, with a harmonic mean of 28.8."]}, "run_times": {"this_property": ["r²SCAN single point with band energies (9 atoms, 250 k-points, bands at 42 k-points): 26 s on 4 vCPUs (AMD EPYC).", "r²SCAN single point with band energies, 4 runs (9 atoms, 250 k-points): from 10 s (bands at 108 k-points) to 22 s (bands at 320 k-points) on 16 vCPUs (AMD EPYC), summing to 67 s.", "BoltzTraP2, band interpolation and Boltzmann transport, 3 runs (9 atoms, 7 bands): from 3 s (108 irreducible k-points) to 4 s (42 irreducible k-points) on 4 vCPUs (AMD EPYC), summing to 10 s.", "Together these used 20 vCPU-minutes."]}}